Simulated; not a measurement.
{"material": "amorphous Si₃₉Ta₃₈Al₁₇Y₆ oxynitride with 17% N", "family": "silicate, aluminate and oxynitride glasses", "design": {"Al": 17, "Mg": 0, "Sr": 0, "La": 0, "Y": 6, "Sc": 0, "Ta": 38, "Ti": 0, "nitrogen": 17}, "nominal_atomic_percent": {"Si": 13.39, "Ta": 13.05, "Al": 5.84, "Y": 2.06, "O": 54.5, "N": 11.16}, "method": "One small cell of this glass, which a learned potential quenched from the melt. r²SCAN in the DFT code relaxed the atoms without spin, in a cell whose volume the potential had set, and HSE06 was run on the result. A gap lies between a cell's highest filled and lowest empty levels at Γ, so tail and defect states count. The formation energy is from the elements' crystals and O₂ and N₂ molecules, with no correction. The quench is many orders of magnitude faster than any real melt's, and the glass has no hydrogen or pores, so a deposited film may be denser or lighter. This composition may crystallise, unmix or lose nitrogen when it is really melted.", "check_against_measurements": "None of these values has been checked against measurements.", "atoms_in_the_cell": {"Al": 5, "N": 9, "O": 43, "Si": 10, "Ta": 11, "Y": 1}, "shows_crystalline_order": false, "formation_energy_ev_per_atom": -2.625, "r2scan_gap_ev": 3.194, "hse06_gap_ev": 4.114, "relaxation": {"converged": true, "steps": 7, "energy_change_ev": -0.335, "largest_force_left_ev_per_angstrom": 0.053}, "structure_from_the_learned_potential": {"cubic_cell_side_angstrom": 10.387, "positions_angstrom": {"Al": [[9.521, 5.945, 7.286], [0.344, 4.535, 10.108], [9.645, 7.832, 1.888], [10.348, 0.979, 5.201], [5.965, 9.94, 3.433]], "N": [[9.243, 5.455, 9.2], [3.376, 4.415, 2.133], [9.311, 0.245, 9.428], [8.229, 3.223, 3.16], [7.73, 5.448, 6.964], [6.584, 3.247, 5.332], [0.631, 2.202, 6.45], [1.549, 0.185, 8.44], [9.833, 7.767, 7.89]], "O": [[3.365, 7.013, 0.489], [0.236, 4.186, 1.432], [0.393, 4.957, 6.726], [8.098, 8.183, 9.697], [5.483, 2.836, 1.714], [7.607, 3.569, 0.168], [4.187, 2.621, 4.043], [5.34, 9.995, 5.056], [5.71, 6.314, 2.205], [9.281, 9.507, 1.657], [3.196, 1.606, 1.881], [4.272, 9.845, 8.999], [3.645, 6.168, 8.272], [5.917, 4.448, 8.628], [2.646, 9.725, 3.216], [8.616, 2.582, 8.092], [1.496, 7.507, 5.93], [0.935, 9.831, 5.228], [9.78, 10.273, 6.934], [3.177, 7.06, 3.643], [0.458, 1.5, 3.567], [8.345, 6.727, 2.181], [2.755, 3.813, 6.047], [6.69, 9.914, 7.998], [10.373, 7.352, 0.379], [4.9, 9.912, 1.945], [8.616, 1.29, 5.152], [7.244, 0.567, 0.699], [9.317, 1.76, 1.314], [4.63, 1.514, 6.798], [6.759, 1.155, 3.354], [0.636, 2.964, 9.382], [5.191, 5.075, 6.125], [3.088, 9.363, 6.657], [0.42, 7.72, 3.171], [0.619, 4.018, 4.347], [5.439, 7.896, 6.873], [2.605, 9.841, 0.58], [2.169, 8.185, 8.89], [7.077, 5.949, 4.39], [1.574, 5.578, 9.611], [6.763, 8.43, 3.294], [5.819, 7.157, 9.493]], "Si": [[4.002, 2.906, 2.426], [1.096, 3.762, 5.919], [7.023, 6.872, 3.048], [8.934, 0.312, 0.69], [6.796, 4.93, 5.613], [3.311, 0.011, 1.929], [7.556, 2.204, 4.406], [2.645, 6.681, 9.433], [2.674, 9.735, 9.365], [9.411, 7.156, 9.525]], "Ta": [[8.522, 9.459, 8.171], [0.123, 1.613, 8.258], [1.773, 8.31, 4.194], [4.518, 3.088, 5.806], [4.872, 9.807, 6.827], [10.188, 3.103, 2.876], [1.108, 9.034, 7.076], [7.293, 2.397, 1.595], [7.784, 4.107, 8.697], [3.845, 6.164, 2.127], [5.465, 6.291, 7.917]], "Y": [[5.938, 9.148, 10.315]]}}, "structure_relaxed_by_dft": {"cubic_cell_side_angstrom": 10.387, "positions_angstrom": {"Al": [[9.513, 5.957, 7.292], [0.343, 4.53, 10.087], [9.691, 7.859, 1.914], [10.339, 0.981, 5.145], [5.957, 9.947, 3.415]], "N": [[9.243, 5.462, 9.216], [3.383, 4.418, 2.248], [9.305, 0.252, 9.462], [8.228, 3.219, 3.157], [7.727, 5.466, 6.99], [6.596, 3.249, 5.34], [0.574, 2.213, 6.425], [1.506, 0.138, 8.412], [9.863, 7.789, 7.916]], "O": [[3.436, 6.966, 0.457], [0.281, 4.157, 1.394], [0.391, 4.967, 6.73], [8.11, 8.19, 9.698], [5.456, 2.812, 1.715], [7.605, 3.627, 0.208], [4.214, 2.524, 4.059], [5.351, 9.969, 5.051], [5.777, 6.253, 2.213], [9.284, 9.527, 1.698], [3.145, 1.636, 1.882], [4.224, 9.827, 8.993], [3.642, 6.141, 8.241], [5.908, 4.381, 8.552], [2.636, 9.765, 3.25], [8.587, 2.606, 8.101], [1.54, 7.516, 5.951], [0.882, 9.806, 5.23], [9.735, 10.222, 6.95], [3.234, 7.093, 3.605], [0.438, 1.508, 3.515], [8.408, 6.743, 2.227], [2.743, 3.77, 6.016], [6.668, 9.929, 8.066], [0.006, 7.392, 0.391], [4.857, 9.92, 1.926], [8.608, 1.273, 5.152], [7.233, 0.553, 0.727], [9.295, 1.786, 1.323], [4.65, 1.525, 6.786], [6.757, 1.158, 3.351], [0.652, 2.968, 9.31], [5.193, 5.087, 6.1], [3.086, 9.401, 6.565], [0.486, 7.738, 3.205], [0.572, 4.027, 4.345], [5.433, 7.919, 6.902], [2.529, 9.861, 0.593], [2.168, 8.161, 8.906], [7.12, 5.961, 4.413], [1.587, 5.562, 9.586], [6.755, 8.433, 3.263], [5.859, 7.098, 9.478]], "Si": [[4.005, 2.889, 2.461], [1.093, 3.78, 5.903], [7.06, 6.866, 3.064], [8.916, 0.327, 0.729], [6.807, 4.934, 5.623], [3.271, 0.026, 1.931], [7.551, 2.19, 4.409], [2.67, 6.661, 9.425], [2.631, 9.718, 9.373], [9.434, 7.164, 9.54]], "Ta": [[8.502, 9.482, 8.227], [0.089, 1.649, 8.214], [1.854, 8.294, 4.223], [4.539, 3.092, 5.805], [4.858, 9.812, 6.813], [10.181, 3.118, 2.857], [1.061, 9.047, 7.063], [7.288, 2.421, 1.584], [7.752, 4.128, 8.711], [3.915, 6.147, 2.125], [5.458, 6.288, 7.895]], "Y": [[5.924, 9.14, 10.267]]}}, "run_times": ["a learned potential's quench at 7 K/ps in LAMMPS, 4 melts to a run, 4 runs (399 atoms): 3,932 to 4,155 s each on 4 vCPUs (AMD EPYC).", "a learned potential's quench of 6 small cells in LAMMPS (81 atoms): 224 s on 4 vCPUs (AMD EPYC).", "r²SCAN relaxation, 6 runs (79 to 82 atoms): 42 to 120 s each on 16 vCPUs (AMD EPYC, Intel Xeon).", "r²SCAN single point, 6 runs (79 to 82 atoms): 9 to 17 s each on 16 vCPUs (AMD EPYC, Intel Xeon).", "HSE06 single point, 6 runs (79 to 82 atoms): 14 to 33 s each on 16 vCPUs (AMD EPYC, Intel Xeon)."]}